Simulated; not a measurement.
{"series": "Ta clusters on Ir(111)", "what_changes": "the number of atoms", "about": "These values are gathered from the members' own records, and the series may have further members that aren't given here. A pair of members is compared in the methods that have both. The methods disagree on it if two put it in opposite orders, each by more than any stated margin, and it's otherwise too close to tell if one is within that margin. Signs are counted likewise. A percentage is null where the mean size is within the margin. Agreement between methods doesn't show that they're right.", "quantities": [{"quantity": "binding of the last atom, against a lone adatom, in eV", "methods_and_checks": ["Slab DFT in our DFT code, on the lowest flat and heaped clusters that a search with learned potentials and DFT found. Each semilocal method relaxed those, and any hybrid's or VASP's values are single points. A positive binding is a gain. One that breaks or much stretches a bond of the slab counts as reacted, and is used only where no other was found, or where most clusters react. A cluster is heaped if an atom sits on top of others, or stands over 1.2 Å above one and clearly further from the slab, so an upright one counts. Any other is called flat, and can be tilted, puckered or even three-dimensional. Either may be a saddle. This method missed our own marks against measurements. In r²SCAN+rVV10, dimers' binding on metals had a median error of 47% (0.09 eV; always guessing the measured median gives 34%), too strong in 6 of 14, with the right sign in 10 of 11 changes over 0.1 eV. Lone atoms' binding, nearly all on metals, had a median error of 26% (0.53 eV; always guessing the measured median gives 15%), too strong in 21 of 26, with the right sign in 48 of 62 changes over 0.1 eV. Whether the flat cluster of six is the lower gave the observed wetting in 50 of 59 pairs, and wrongly said 'wets' in 9 and 'does not wet' in 0, while guessing that metals alone are wetted gets 50. No nitride, silica or passivated face was among these. The search can miss a form's lowest cluster, and the slab, its mesh or a sheet's cell can be too small. A search of twice the effort from another seed, on 25 random pairs whose surface mostly stays intact, ended over 0.1 eV lower for 8 of 129 structures and as much higher for 1 (by at most 1.2 eV, or 11% of that one's binding against free atoms). It found 6 forms that the first hadn't, and missed 3. With a denser mesh (and a metal one layer thicker) or a wider sheet, the binding per atom of 12 clusters of four against free atoms moved by at most 0.09 eV (2%). Heaped less flat moved by at most 0.11 eV (10% of its mean size), but for one case whose new search missed the lowest heap, by 2.0 eV."], "members": [{"member": "2 atoms", "r²SCAN+rVV10": -0.55, "RPBE": -0.52, "PBEsol": -0.53}, {"member": "3 atoms", "r²SCAN+rVV10": -0.48, "RPBE": -0.57, "PBEsol": -0.53}, {"member": "4 atoms", "note": "A reacted structure lies 2.4 eV lower in r²SCAN+rVV10. Its own record lists doubts.", "r²SCAN+rVV10": -0.36, "RPBE": -0.35, "PBEsol": -0.34}, {"member": "5 atoms", "note": "Its own record lists doubts.", "r²SCAN+rVV10": -0.12, "RPBE": -0.1, "PBEsol": 0.11}, {"member": "6 atoms", "note": "Its own record lists doubts.", "r²SCAN+rVV10": -0.12, "RPBE": -0.1, "PBEsol": -0.02}], "agreement": {"margin": 0.05, "all methods": {"on_each_member's_sign": {"agree": 3, "disagree": 1, "too_close_to_tell": 1}, "on_each_pair's_order": {"agree": 8, "disagree": 0, "too_close_to_tell": 2}}, "RPBE against r²SCAN+rVV10": {"on_each_member's_sign": {"agree": 5, "disagree": 0}, "on_each_pair's_order": {"agree": 8, "disagree": 0, "too_close_to_tell": 2}, "mean_difference": -0.002, "mean_absolute_difference_as_percent_of_the_mean_size": 10.4, "mean_absolute_difference_in_changes_between_members_as_percent_of_their_mean_size": 20.5}, "PBEsol against r²SCAN+rVV10": {"on_each_member's_sign": {"agree": 3, "disagree": 1, "too_close_to_tell": 1}, "on_each_pair's_order": {"agree": 8, "disagree": 0, "too_close_to_tell": 2}, "mean_difference": 0.064, "mean_absolute_difference_as_percent_of_the_mean_size": 25.8, "mean_absolute_difference_in_changes_between_members_as_percent_of_their_mean_size": 52.5}}}, {"quantity": "energy per atom over the bulk metal, in eV", "methods_and_checks": ["Slab DFT in our DFT code, on the lowest flat and heaped clusters that a search with learned potentials and DFT found. Each semilocal method relaxed those, and any hybrid's or VASP's values are single points. A positive binding is a gain. One that breaks or much stretches a bond of the slab counts as reacted, and is used only where no other was found, or where most clusters react. A cluster is heaped if an atom sits on top of others, or stands over 1.2 Å above one and clearly further from the slab, so an upright one counts. Any other is called flat, and can be tilted, puckered or even three-dimensional. Either may be a saddle. This method missed our own marks against measurements. In r²SCAN+rVV10, dimers' binding on metals had a median error of 47% (0.09 eV; always guessing the measured median gives 34%), too strong in 6 of 14, with the right sign in 10 of 11 changes over 0.1 eV. Lone atoms' binding, nearly all on metals, had a median error of 26% (0.53 eV; always guessing the measured median gives 15%), too strong in 21 of 26, with the right sign in 48 of 62 changes over 0.1 eV. Whether the flat cluster of six is the lower gave the observed wetting in 50 of 59 pairs, and wrongly said 'wets' in 9 and 'does not wet' in 0, while guessing that metals alone are wetted gets 50. No nitride, silica or passivated face was among these. The search can miss a form's lowest cluster, and the slab, its mesh or a sheet's cell can be too small. A search of twice the effort from another seed, on 25 random pairs whose surface mostly stays intact, ended over 0.1 eV lower for 8 of 129 structures and as much higher for 1 (by at most 1.2 eV, or 11% of that one's binding against free atoms). It found 6 forms that the first hadn't, and missed 3. With a denser mesh (and a metal one layer thicker) or a wider sheet, the binding per atom of 12 clusters of four against free atoms moved by at most 0.09 eV (2%). Heaped less flat moved by at most 0.11 eV (10% of its mean size), but for one case whose new search missed the lowest heap, by 2.0 eV."], "members": [{"member": "2 atoms", "r²SCAN+rVV10": 0.24, "RPBE": 0.29, "PBEsol": 0.39}, {"member": "3 atoms", "r²SCAN+rVV10": 0.31, "RPBE": 0.39, "PBEsol": 0.48}, {"member": "4 atoms", "note": "A reacted structure lies 2.4 eV lower in r²SCAN+rVV10. Its own record lists doubts.", "r²SCAN+rVV10": 0.32, "RPBE": 0.39, "PBEsol": 0.47}, {"member": "5 atoms", "note": "Its own record lists doubts.", "r²SCAN+rVV10": 0.27, "RPBE": 0.34, "PBEsol": 0.38}, {"member": "6 atoms", "note": "Its own record lists doubts.", "r²SCAN+rVV10": 0.24, "RPBE": 0.3, "PBEsol": 0.34}], "agreement": {"margin": 0.04, "all methods": {"on_each_member's_sign": {"agree": 5, "disagree": 0}, "on_each_pair's_order": {"agree": 5, "disagree": 0, "too_close_to_tell": 5}}, "RPBE against r²SCAN+rVV10": {"on_each_member's_sign": {"agree": 5, "disagree": 0}, "on_each_pair's_order": {"agree": 5, "disagree": 0, "too_close_to_tell": 5}, "mean_difference": 0.066, "mean_absolute_difference_as_percent_of_the_mean_size": 23.9, "mean_absolute_difference_in_changes_between_members_as_percent_of_their_mean_size": 30.4}, "PBEsol against r²SCAN+rVV10": {"on_each_member's_sign": {"agree": 5, "disagree": 0}, "on_each_pair's_order": {"agree": 5, "disagree": 0, "too_close_to_tell": 5}, "mean_difference": 0.136, "mean_absolute_difference_as_percent_of_the_mean_size": 49.3, "mean_absolute_difference_in_changes_between_members_as_percent_of_their_mean_size": 78.3}}}, {"quantity": "heaped less flat, for the whole cluster (positive if flat is lower), in eV", "methods_and_checks": ["Slab DFT in our DFT code, on the lowest flat and heaped clusters that a search with learned potentials and DFT found. Each semilocal method relaxed those, and any hybrid's or VASP's values are single points. A positive binding is a gain. One that breaks or much stretches a bond of the slab counts as reacted, and is used only where no other was found, or where most clusters react. A cluster is heaped if an atom sits on top of others, or stands over 1.2 Å above one and clearly further from the slab, so an upright one counts. Any other is called flat, and can be tilted, puckered or even three-dimensional. Either may be a saddle. This method missed our own marks against measurements. In r²SCAN+rVV10, dimers' binding on metals had a median error of 47% (0.09 eV; always guessing the measured median gives 34%), too strong in 6 of 14, with the right sign in 10 of 11 changes over 0.1 eV. Lone atoms' binding, nearly all on metals, had a median error of 26% (0.53 eV; always guessing the measured median gives 15%), too strong in 21 of 26, with the right sign in 48 of 62 changes over 0.1 eV. Whether the flat cluster of six is the lower gave the observed wetting in 50 of 59 pairs, and wrongly said 'wets' in 9 and 'does not wet' in 0, while guessing that metals alone are wetted gets 50. No nitride, silica or passivated face was among these. The search can miss a form's lowest cluster, and the slab, its mesh or a sheet's cell can be too small. A search of twice the effort from another seed, on 25 random pairs whose surface mostly stays intact, ended over 0.1 eV lower for 8 of 129 structures and as much higher for 1 (by at most 1.2 eV, or 11% of that one's binding against free atoms). It found 6 forms that the first hadn't, and missed 3. With a denser mesh (and a metal one layer thicker) or a wider sheet, the binding per atom of 12 clusters of four against free atoms moved by at most 0.09 eV (2%). Heaped less flat moved by at most 0.11 eV (10% of its mean size), but for one case whose new search missed the lowest heap, by 2.0 eV."], "members": [{"member": "4 atoms", "note": "A reacted structure lies 2.4 eV lower in r²SCAN+rVV10. Its own record lists doubts.", "r²SCAN+rVV10": 1.43, "RPBE": 1.06, "PBEsol": 1.24}, {"member": "5 atoms", "note": "Its own record lists doubts.", "r²SCAN+rVV10": 1.09, "RPBE": 0.8, "PBEsol": 0.99}, {"member": "6 atoms", "note": "Its own record lists doubts.", "r²SCAN+rVV10": 0.77, "RPBE": 0.66, "PBEsol": 0.71}], "agreement": {"margin": 0.05, "all methods": {"on_each_member's_sign": {"agree": 3, "disagree": 0}, "on_each_pair's_order": {"agree": 3, "disagree": 0}}, "RPBE against r²SCAN+rVV10": {"on_each_member's_sign": {"agree": 3, "disagree": 0}, "on_each_pair's_order": {"agree": 3, "disagree": 0}, "mean_difference": -0.257, "mean_absolute_difference_as_percent_of_the_mean_size": 23.4, "mean_absolute_difference_in_changes_between_members_as_percent_of_their_mean_size": 39.4}, "PBEsol against r²SCAN+rVV10": {"on_each_member's_sign": {"agree": 3, "disagree": 0}, "on_each_pair's_order": {"agree": 3, "disagree": 0}, "mean_difference": -0.117, "mean_absolute_difference_as_percent_of_the_mean_size": 10.6, "mean_absolute_difference_in_changes_between_members_as_percent_of_their_mean_size": 19.7}}}]}